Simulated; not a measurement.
{"material": "P6₃/mmc Ti₃AlC₂(0001) on R-3c LaAlO₃(0001)", "family": "metals on semiconductors and insulators", "design": {"substrate": "LaAlO3", "film": "Ti3AlC2", "fit": 1}, "method": "One abrupt interface between two stoichiometric slabs in vacuum, at 0 K, with the film strained to the substrate. Indices are on the axes of each space group's standard setting. Each crystal was relaxed beforehand in r²SCAN+rVV10 in VASP. The learned potential PET-MAD ranked its faces and endings, and with D3 chose the arrangement, and but for magnetic metals and some other magnets set the film's thinning and inner displacements and each slab's far face, which DFT holds as they are. r²SCAN+rVV10 in our DFT code (PAW, 480 eV, dipole correction) relaxed up to 6 Å on each side of the interface, and the same atoms of each slab alone, for up to three pairs of endings. The values are those of the pair with the highest work of separation less the cost of its two cuts, which is the potential's less what the bare slabs gain in DFT. Band edges are those of the unstrained bulk crystals in HSE06, plus any spin–orbit shift from r²SCAN in VASP, lined up by the atoms' potentials in each slab's middle, and followed to the interface along any field there.", "check_against_measurements": {"summary": "The barriers were compared with published measurements on 249 pairs, whatever face was measured and with a pair's two barriers related by its measured gap, and were 0.45 eV off for electrons and 0.53 for holes (root mean square), with the largest misses on wide gaps. Their differences between two substrates under one metal beat predicting none, though for electrons only narrowly without the gaps of over 5 eV, but those between two metals on one substrate didn't: they were 0.44 eV off against 0.38, though 70% of those measured at 0.2 eV or more had the right sign. The works were compared with those of 62 pairs, mostly from liquid drops on ceramics or glass and then raised by 28% (the median by which the solid metals' calculated surface energies exceed their liquids' measured surface tensions), and were 0.76 J/m² too high on average, most of all on nitrides, SiC and diamond, and their differences were worse than predicting none (1.04 against 0.54 J/m²). The dipole is unchecked. Where two metals' barriers were calculated to differ by 0.65 eV or more, the measured difference was typically a third of that, so a ranking of metals is the calculation's, and may not hold in real contacts. The 25 electron barriers that were calculated at 0.6 eV or less, with 1.5 eV or more for holes, were 0.5 eV too low on average. About a fifth of the library was added after this comparison: most of its magnets, ordered alloys and semimetals, every crystal of over 24 atoms, and those with Pr, Nd or a noble gas. Eleven electron barriers with those metals, seven of them Cr's, were then 0.77 eV off, or 0.43 without Cr on BN, which was 2.2 eV too low. Three more were stopped unfinished.", "properties": {"electron barrier": {"bar": "missed, with an error in a change of substrate of 0.63 eV, against a bar of 0.40 and 1.31 for predicting no change", "least_change_taken_as_resolved": "0.65 eV"}, "hole barrier": {"bar": "missed, with an error in a change of substrate of 0.80 eV, against a bar of 0.40 and 1.71 for predicting no change", "least_change_taken_as_resolved": "0.8 eV"}}, "failed": {"a barrier's change between two metals on one substrate": "an error of 0.44 eV, against a bar of 0.40 and 0.38 for predicting no change", "work of separation": "an error in a change of 1.04 J/m², against a bar of 0.45 and 0.54 for predicting no change"}}, "known_limit": "Against measurements of liquid metals on crystals with a gap, this method's works of separation did worse than predicting no change. They are those of ideal, clean faces, and can be many times the measured ones, above all on diamond, SiC and nitrides.", "warnings": ["Nothing tests how far the two crystals would react in time, or whether this interface could be grown. Other faces, endings or oxygen contents can give very different values."], "caution": "Some of these results are doubtful; see the notes after them.", "substrate": {"formula": "LaAlO3", "space_group": "R-3c", "lattice_lengths_A": [5.35, 5.35, 13.066], "face": "(0001)", "cells_in_the_ending": 2, "outer_planes_before_relaxing": "LaO₃, Al₂ at 1.1 Å, La₂O₆ at 2.2 Å", "on_the_relaxed_bare_face": "each element's outermost atom lies at a depth of 0.0 Å for O, 0.2 Å for La and 1.4 Å for Al", "hse06_gap_eV": 5.24, "r2scan_rvv10_gap_without_spin_orbit_coupling_eV": 4.34, "spin_orbit_coupling_included": true, "bare_ionisation_energy_eV": 7.07, "bare_electron_affinity_eV": 1.82}, "film": {"formula": "Ti3AlC2", "space_group": "P6_3/mmc", "lattice_lengths_A": [3.067, 3.067, 18.604], "face": "(0001)", "cells_in_the_ending": 1, "outer_planes_before_relaxing": "Ti, C at 1.1 Å, Ti at 2.4 Å", "on_the_relaxed_bare_face": "each element's outermost atom lies at a depth of 0.0 Å for Ti, 1.0 Å for C and 7.0 Å for Al", "note": "The lattice lengths are the unstrained crystal's, and the bare levels the strained film's.", "bare_work_function_eV": 4.79}, "fit": "6 cells of Ti₃AlC₂(0001) on 2 of LaAlO₃(0001), with [1-100] along [2-1-10], in 49.6 Å² and 162 atoms; the film is strained by +0.7% and +0.7% in the plane and −0.3% along its normal", "values": {"electron_barrier_eV": 0.92, "hole_barrier_eV": 4.32, "work_of_separation_J_per_m2": 1.91, "shortest_distance_across_A": 1.96, "interface_dipole_eV": 2.04}, "standard_errors": {}, "definitions": {"electron_barrier_eV": "The substrate's conduction edge less the Fermi level.", "hole_barrier_eV": "The Fermi level less the substrate's valence edge.", "work_of_separation_J_per_m2": "The energy to part the interface into two relaxed slabs, with the film still strained.", "shortest_distance_across_A": "The shortest distance between an atom of the substrate and one of the film.", "interface_dipole_eV": "How far joining raises the film's levels against the substrate's, from where a common vacuum level puts them."}, "search": ["the learned potential PET-MAD, with D3's dispersion, relaxed 32 placings of 2 pairs of endings, and has a work of separation of 2.38 J/m² for this one", "LaAlO₃(0001) is made neutral by a partly filled outer plane, and ends, before relaxing and in 2 cells of its face, in LaO₃, Al₂ at 1.1 Å, La₂O₆ at 2.2 Å", "Ti₃AlC₂ ends, before relaxing and in one cell of its face, in Ti, C at 1.1 Å, Ti at 2.4 Å"], "other_endings": ["in the same DFT with Ti₃AlC₂ ending in Al, Ti at 2.3 Å, which ranks 0.43 J/m² behind: electron barrier 1.52 eV, hole barrier 3.72 eV, dipole +1.05 eV and work of separation 1.48 J/m², with a bare work function of 4.40 eV for Ti₃AlC₂ and Al–O nearest across (its joined cell's furthest atom, of Al, moved 1.02 Å)"], "bonding": "shortest distance across 1.96 Å (Ti–O, the film's atom first); contacts within 1.17 times their covalent radii and 0.7 Å of both atoms' shortest: Ti–O 14.1 per nm² at 1.96–2.38 Å, Ti–La 4.0 per nm² at 2.74–2.85 Å, Ti–Al 2.0 per nm² at 3.04 Å", "structure": {"cell_A": [[-2.675, 4.633, 0.0], [-8.024, -4.633, 0.0], [0.0, 0.0, 51.2]], "symbols": "La O O O Al Al La O O O La O O O Al Al La O O O La O O O Al Al La O O O La O O O Al Al La O O O La O O O Al Al La O O O La O O O Al Al La O O O La O O O Al Al La O O O La O O O Al Al La O O O La O O O Al Al O O La O Al Ti C Ti C Ti Al Ti C Ti C Ti Al Ti C Ti C Ti Al Ti C Ti C Ti Al Ti C Ti C Ti Al Ti C Ti C Ti Al Ti C Ti C Ti Al Ti C Ti C Ti Al Ti C Ti C Ti Al Ti C Ti C Ti Al Ti C Ti C Ti Al Ti C Ti C Ti", "substrate_atoms": 90, "positions_from_the_learned_potential_A": [[-5.33, -2.93, 6.99], [-9.3, -0.27, 7.29], [-6.59, -0.94, 7.15], [-5.95, 2.6, 6.72], [-5.38, 3.04, 8.26], [-8.06, -1.29, 8.17], [-10.66, -0.0, 9.14], [-4.15, -2.18, 9.19], [-6.78, -2.53, 9.12], [-7.77, -0.01, 9.4], [-5.39, -0.01, 9.23], [-9.33, -2.22, 9.15], [-4.11, 2.17, 9.12], [-2.52, -0.04, 9.06], [-5.38, -3.07, 10.31], [-2.65, 1.53, 10.12], [-2.63, -1.51, 11.4], [-9.31, 0.68, 11.39], [-6.61, 1.01, 11.41], [-5.56, -1.49, 11.31], [-8.07, -1.58, 11.36], [-3.94, 0.64, 11.3], [-1.3, 0.87, 11.34], [-2.8, 3.09, 11.3], [-8.02, -4.63, 12.42], [-5.36, 0.02, 12.43], [-5.35, -3.09, 13.52], [-1.41, -0.64, 13.52], [-4.09, -0.9, 13.52], [-5.2, 1.54, 13.52], [-2.67, 1.54, 13.52], [-6.76, -0.64, 13.52], [-9.44, -0.9, 13.52], [-7.87, -3.09, 13.52], [-2.67, -1.54, 14.61], [-8.02, -1.54, 14.61], [-2.67, 4.63, 15.7], [-6.61, 2.19, 15.7], [-3.94, 2.45, 15.7], [-2.83, -0.0, 15.7], [-5.35, -0.0, 15.7], [-1.26, 2.19, 15.7], [-6.61, -2.19, 15.7], [-8.17, -0.0, 15.7], [-5.35, -3.09, 16.79], [-2.67, 1.54, 16.79], [-2.67, -1.54, 17.88], [-6.76, -3.73, 17.88], [-1.41, 0.64, 17.88], [-2.52, 3.09, 17.88], [-8.02, -1.54, 17.88], [-4.09, 0.9, 17.88], [-6.76, 0.64, 17.88], [-5.2, -1.54, 17.88], [-0.0, -0.0, 18.97], [-5.35, -0.0, 18.97], [-5.35, -3.09, 20.05], [-3.94, 3.73, 20.05], [-9.29, -0.64, 20.05], [-8.17, -3.09, 20.05], [-2.67, 1.54, 20.05], [-6.61, -0.9, 20.05], [-3.94, -0.64, 20.05], [-5.5, 1.54, 20.05], [-2.68, -1.55, 21.11], [-8.02, -1.54, 21.15], [-8.01, -4.62, 22.1], [-4.08, -2.23, 22.24], [-6.77, -2.42, 22.29], [-7.94, -0.01, 22.28], [-5.36, -0.01, 22.23], [-1.41, 2.44, 22.23], [-4.09, 2.23, 22.26], [-2.54, 0.0, 22.2], [-5.36, -3.08, 23.41], [-2.67, 1.54, 23.24], [-2.82, -1.61, 24.32], [-9.29, 0.69, 24.52], [-6.6, 0.82, 24.38], [-5.43, -1.48, 24.4], [-7.87, -1.44, 24.45], [-3.9, 0.62, 24.38], [-1.25, 0.89, 24.39], [-2.79, 3.07, 24.49], [-10.68, 0.01, 25.27], [-5.44, 0.08, 25.65], [-0.55, 0.01, 26.93], [-5.01, 1.89, 26.35], [-2.67, 1.49, 26.26], [-8.73, -1.55, 26.89], [-3.18, 1.61, 44.48], [-2.29, 0.06, 42.24], [-4.08, 0.06, 41.16], [-3.18, 1.6, 39.89], [-2.29, 0.06, 38.6], [-4.07, 0.06, 37.53], [-3.18, 1.6, 35.25], [-4.07, 0.05, 32.98], [-2.29, 0.04, 31.93], [-3.18, 1.59, 30.64], [-4.06, 0.04, 29.37], [-2.19, -0.03, 28.44], [-5.85, 0.07, 44.48], [-4.97, -1.48, 42.24], [-6.75, -1.48, 41.16], [-5.86, 0.06, 39.89], [-4.97, -1.48, 38.6], [-6.75, -1.48, 37.53], [-5.86, 0.06, 35.25], [-6.75, -1.49, 32.98], [-4.97, -1.49, 31.91], [-5.87, 0.04, 30.61], [-6.74, -1.5, 29.29], [-4.93, -1.39, 28.24], [-3.18, -1.48, 44.48], [-4.97, 1.6, 42.24], [-6.75, 1.6, 41.16], [-3.18, -1.49, 39.89], [-4.97, 1.6, 38.6], [-6.75, 1.6, 37.53], [-3.18, -1.49, 35.25], [-6.75, 1.6, 32.98], [-4.97, 1.59, 31.92], [-3.2, -1.51, 30.63], [-6.79, 1.59, 29.23], [-5.01, 1.54, 28.28], [-8.53, -1.48, 44.48], [-7.64, -3.03, 42.24], [-1.4, 1.6, 41.16], [-8.53, -1.49, 39.89], [-7.64, -3.03, 38.6], [-1.4, 1.6, 37.53], [-8.53, -1.49, 35.25], [-1.4, 1.6, 32.98], [-7.63, -3.03, 31.92], [-8.51, -1.48, 30.65], [-1.41, 1.62, 29.4], [-7.8, -2.99, 28.25], [-5.85, -3.02, 44.48], [-7.64, 0.06, 42.24], [-9.43, 0.06, 41.16], [-5.86, -3.03, 39.89], [-7.64, 0.06, 38.6], [-9.42, 0.06, 37.53], [-5.86, -3.03, 35.25], [-9.42, 0.05, 32.98], [-7.64, 0.06, 31.91], [-5.85, -3.02, 30.57], [-9.4, 0.12, 29.36], [-7.66, -0.1, 28.19], [-0.5, 0.07, 44.48], [-2.29, 3.15, 42.24], [-4.08, 3.15, 41.16], [-0.51, 0.06, 39.89], [-2.29, 3.15, 38.6], [-4.07, 3.15, 37.53], [-0.51, 0.06, 35.25], [-4.07, 3.14, 32.98], [-2.28, 3.14, 31.93], [-0.49, 0.07, 30.68], [-4.06, 3.08, 29.38], [-2.21, 3.3, 28.38]], "relaxed_positions_A": [[-5.33, -2.93, 6.99], [-9.3, -0.27, 7.29], [-6.59, -0.94, 7.15], [-5.95, 2.6, 6.72], [-5.38, 3.04, 8.26], [-8.06, -1.29, 8.17], [-10.66, -0.0, 9.14], [-4.15, -2.18, 9.19], [-6.78, -2.53, 9.12], [-7.77, -0.01, 9.4], [-5.39, -0.01, 9.23], [-9.33, -2.22, 9.15], [-4.11, 2.17, 9.12], [-2.52, -0.04, 9.06], [-5.38, -3.07, 10.31], [-2.65, 1.53, 10.12], [-2.63, -1.51, 11.4], [-9.31, 0.68, 11.39], [-6.61, 1.01, 11.41], [-5.56, -1.49, 11.31], [-8.07, -1.58, 11.36], [-3.94, 0.64, 11.3], [-1.3, 0.87, 11.34], [-2.8, 3.09, 11.3], [-8.02, -4.63, 12.42], [-5.36, 0.02, 12.43], [-5.35, -3.09, 13.52], [-1.41, -0.64, 13.52], [-4.09, -0.9, 13.52], [-5.2, 1.54, 13.52], [-2.67, 1.54, 13.52], [-6.76, -0.64, 13.52], [-9.44, -0.9, 13.52], [-7.87, -3.09, 13.52], [-2.67, -1.54, 14.61], [-8.02, -1.54, 14.61], [-2.67, 4.63, 15.7], [-6.61, 2.19, 15.7], [-3.94, 2.45, 15.7], [-2.83, 0.0, 15.7], [-5.35, 0.0, 15.7], [-1.26, 2.19, 15.7], [-6.61, -2.19, 15.7], [-8.17, 0.0, 15.7], [-5.35, -3.09, 16.79], [-2.67, 1.54, 16.79], [-2.67, -1.54, 17.88], [-6.76, -3.73, 17.88], [-1.41, 0.64, 17.88], [-2.52, 3.09, 17.88], [-8.02, -1.54, 17.88], [-4.09, 0.9, 17.88], [-6.76, 0.64, 17.88], [-5.2, -1.54, 17.88], [0.0, 0.0, 18.97], [-5.35, 0.0, 18.97], [-5.35, -3.09, 20.05], [-3.94, 3.73, 20.05], [-9.29, -0.64, 20.05], [-8.17, -3.09, 20.05], [-2.67, 1.54, 20.05], [-6.61, -0.9, 20.05], [-3.94, -0.64, 20.05], [-5.5, 1.54, 20.05], [-2.68, -1.54, 21.14], [-8.03, -1.54, 21.17], [-8.0, -4.62, 22.19], [-4.09, -2.2, 22.24], [-6.78, -2.43, 22.29], [-7.92, 0.01, 22.24], [-5.38, -0.01, 22.24], [-1.45, 2.46, 22.21], [-4.1, 2.19, 22.23], [-2.5, 0.01, 22.21], [-5.37, -3.1, 23.4], [-2.67, 1.55, 23.23], [-2.86, -1.61, 24.39], [-9.3, 0.6, 24.44], [-6.6, 0.81, 24.37], [-5.44, -1.49, 24.41], [-7.85, -1.44, 24.59], [-3.91, 0.61, 24.34], [-1.21, 0.99, 24.41], [-2.88, 3.13, 24.45], [-10.68, 0.04, 25.36], [-5.4, 0.08, 25.62], [-0.87, -0.09, 26.91], [-5.06, 1.81, 26.34], [-2.72, 1.54, 26.19], [-9.06, -1.45, 26.93], [-3.57, 1.63, 44.51], [-2.68, 0.08, 42.28], [-4.47, 0.08, 41.2], [-3.57, 1.62, 39.92], [-2.68, 0.08, 38.64], [-4.46, 0.08, 37.57], [-3.57, 1.62, 35.29], [-4.46, 0.07, 33.01], [-2.68, 0.06, 31.96], [-3.56, 1.61, 30.67], [-4.47, 0.04, 29.38], [-2.62, -0.01, 28.44], [-6.24, 0.09, 44.51], [-5.36, -1.47, 42.28], [-7.14, -1.47, 41.2], [-6.25, 0.08, 39.92], [-5.35, -1.46, 38.64], [-7.14, -1.46, 37.57], [-6.24, 0.08, 35.29], [-7.14, -1.47, 33.01], [-5.35, -1.48, 31.94], [-6.25, 0.06, 30.64], [-7.13, -1.46, 29.33], [-5.35, -1.43, 28.25], [-3.57, -1.46, 44.51], [-5.36, 1.62, 42.28], [-7.14, 1.62, 41.2], [-3.57, -1.47, 39.92], [-5.35, 1.62, 38.64], [-7.14, 1.62, 37.57], [-3.57, -1.47, 35.29], [-7.14, 1.62, 33.01], [-5.35, 1.61, 31.94], [-3.58, -1.5, 30.65], [-7.14, 1.61, 29.26], [-5.35, 1.56, 28.27], [-8.92, -1.46, 44.51], [-8.03, -3.01, 42.28], [-1.79, 1.62, 41.2], [-8.92, -1.47, 39.92], [-8.03, -3.01, 38.64], [-1.79, 1.62, 37.57], [-8.92, -1.47, 35.29], [-1.79, 1.62, 33.01], [-8.02, -3.01, 31.95], [-8.9, -1.47, 30.68], [-1.78, 1.61, 29.39], [-8.08, -2.96, 28.28], [-6.24, -3.0, 44.51], [-8.03, 0.08, 42.28], [-9.82, 0.08, 41.2], [-6.25, -3.01, 39.92], [-8.03, 0.08, 38.64], [-9.81, 0.08, 37.57], [-6.24, -3.01, 35.29], [-9.81, 0.07, 33.01], [-8.02, 0.08, 31.94], [-6.24, -3.01, 30.64], [-9.79, 0.12, 29.4], [-8.06, -0.01, 28.24], [-0.89, 0.09, 44.51], [-2.68, 3.17, 42.28], [-4.47, 3.17, 41.2], [-0.9, 0.08, 39.92], [-2.68, 3.17, 38.64], [-4.46, 3.17, 37.57], [-0.9, 0.08, 35.29], [-4.46, 3.16, 33.01], [-2.68, 3.16, 31.96], [-0.88, 0.09, 30.7], [-4.45, 3.12, 29.4], [-2.61, 3.3, 28.42]], "largest_force_eV_per_A": 0.077}, "notes_on_the_results": {"warnings": ["LaAlO₃'s bare levels, and so the dipole, are those of its partly filled plane, and may be far from a real surface's. So may the line-up, where the crystals hardly bond.", "The crystals have begun to react or mix, and the values include that. These atoms have lost at least half of their shortest bonds to their own crystal, and are bonded to the other: 1 O of LaAlO₃ (from Al to Ti)."]}, "run_times": ["structure search with the learned potential PET-MAD and D3 (162 atoms): 488 s on 16 vCPUs (AMD EPYC).", "r²SCAN+rVV10 potentials and edges of a bulk crystal in our DFT code (10 atoms): 9 s on 16 vCPUs (Intel Xeon).", "HSE06 band edges of a bulk crystal in our DFT code (10 atoms): 6 s on 16 vCPUs (AMD EPYC).", "r²SCAN+rVV10 relaxation of a slab in our DFT code, 5 runs (72 to 162 atoms): 50 to 1,024 s each on 16 vCPUs (AMD EPYC, Intel Xeon).", "r²SCAN+rVV10 single point of a slab in our DFT code, 5 runs (72 to 162 atoms): 67 to 413 s each on 16 vCPUs (AMD EPYC)."]}